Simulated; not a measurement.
{"what": "One Ar atom of 15 eV hits bare Ge(100), with buckled dimers (p(2×2)), along the normal, as an ion from a plasma would", "aimed_at": "a point 0.1 Å from the highest Ge atom", "series": "Other records change one of the energy, the projectile, the angle, the aim and the surface.", "method": "Born–Oppenheimer dynamics on r²SCAN forces from plane-wave PAW DFT in VASP, at a cutoff of 400 eV, with the PAW files Ge_d, H_GW and Ar_GW, the Γ point, Gaussian smearing of 0.08 eV and no dipole correction. Our script moved the atoms by velocity Verlet, with a varying time step. The slab was relaxed in r²SCAN, to forces of 0.02 eV/Å, and starts at rest, with no thermal or zero-point motion. The Ar arrives as a neutral atom with 15 eV far from the surface, and stands for an ion that has been neutralised on its way in. The atoms at the slab's back are on weak springs, with friction and a mass of at least 16 daltons, so that they take up the shock as a deep solid would. Atoms over 6.4 Å to the side of the first contact have a weaker friction, which takes up what would have spread sideways, unless the projectile has touched them or they're off their sites. Spin-polarised states are tried as atoms come loose. They're also tried every 70 steps while a bond is broken. From 381 fs on, up to 32 more trials come every four steps while a recoil of B, C, N, O, S, Se, Mo or W that has been torn from its bonds has no moment, or has come back with a high spin (when a lower one is tried), and up to 20 of them every ten steps while a bond is broken and there's no spin. A torn recoil counts as loose. If a trial's state is lower, and the atom or group that gains the moment is loose, that gets the difference back as motion, having been pulled back by too high a state. Otherwise the difference is lost. Whatever comes clear of the slab is taken out of the cell, and its energy is corrected for the rest of its way by calculating it and the slab apart. The run ends 60 fs after the last atom had 1 eV or was on its way out, or at a limit of time or steps. It goes on for up to 510 fs after the hardest collision while a halogen, or a projectile heavier than He, is driven in and most of the energy is potential, since it may then rebound. This one first stopped at 252 fs, and was continued in case a displaced atom had been slow only at its turning point. If a bond has changed, an atom other than H is over 2 Å from its place, or the slab has gained or lost an atom, it's then relaxed with its back held, which is a sudden quench.", "surface": "The slab was cut from the bulk crystal, with 7 atomic layers and an H-capped back. The lowest 2 layers and their H are held. The p(2×2) buckling stands in for the real face's closely related c(4×2). For this impact it was repeated sideways, to 2 times the area. The cell is Ge₁₁₂H₃₂, over 256 Å², and 9.7 Å thick. Here only 64 atoms count as its back, and the rest are free.", "known_errors": "This is one trajectory, and no yield or mean. The first collision changes smoothly with the aim and the energy, but what leaves and what damage stays can change wholly with a shift of a few tenths of an Å, as a real surface's vibrations would bring. The surface is undamaged, where one under a plasma is soon disordered. The electrons stay in their ground state, so an ion's neutralisation energy and any heating of the electrons are left out. The usual cells' sizes and frictions were tested with the learned potential NEP89 and a ZBL repulsion, on 780 impacts of Ar at 25 to 75 eV on 13 surfaces, against cells of about 800 to 1,500 atoms, which for the amorphous ones were wider but no deeper. The projectile's fate was the same in 97%, and the energy that it kept differed by a mean 0.4% of the impact's. Where either cell lost an atom off its top, both lost as many in about 70%. The counts of broken bonds differed by 28% of their mean. This sort of impact hasn't been checked against measurements.", "depths": "Depths count down from the host's top, which is the highest atom of its own elements in the slab at rest, outside any loose molecule, and are negative above that. Bonds are judged by distance.", "first_atoms_near_the_line_of_flight_in_r²SCAN": [{"atom": "Ge", "depth_Å": 0.0, "off_the_line_by_Å": 0.1, "bonded_to": "3 Ge", "its_shortest_bond_Å": 2.53}, {"atom": "Ge", "depth_Å": 1.61, "off_the_line_by_Å": 1.87, "bonded_to": "4 Ge", "its_shortest_bond_Å": 2.44}, {"atom": "Ge", "depth_Å": 4.6, "off_the_line_by_Å": 1.3, "bonded_to": "4 Ge", "its_shortest_bond_Å": 2.42}, {"atom": "Ge", "depth_Å": 5.92, "off_the_line_by_Å": 0.73, "bonded_to": "4 Ge", "its_shortest_bond_Å": 2.42}], "outcome_in_r²SCAN": "The Ar is reflected, and keeps 0.96 eV (6.4% of its energy). Nothing else leaves within 543 fs. Once relaxed, atoms of the slab that have moved by over 1 Å: 2 Ge (the deepest began 4.6 Å beneath the host's top), of which 1 took a like atom's place. The furthest move is 4.54 Å. Bonds between its remaining atoms that are broken: 5 Ge–Ge. New ones: 11 Ge–Ge (2.44 to 2.90 Å).", "the_trajectory_in_r²SCAN": {"fs": 543, "steps": 194, "the_projectile's_greatest_depth_Å": -1.39, "its_closest_approaches_Å": {"Ge": 1.64}, "falls_to_a_lower_electronic_state": ["0.05 eV at 174 fs"], "what_came_clear": [{"what": "Ar", "through": "the top", "clear_after_fs": 102, "kinetic_energy_far_away_eV": 0.96, "degrees_from_the_normal": 18, "turned_by_degrees": 162, "cost_of_the_rest_of_its_way_when_taken_out_eV": 0.02}], "greatest_kinetic_energy_of_one_of_the_slab's_atoms_eV": {"Ge": {"in_the_trajectory": 11.45, "from_a_head-on_collision_of_two_free_atoms": 13.74}}, "where_the_energy_is_at_the_end_eV": {"the_motion_of_all_that_left": 0.96, "the_motion_of_all_that_stayed": 2.53, "potential_energy": 7.68, "taken_up_by_friction": 3.85, "lost_in_changes_of_electronic_state": 0.1, "lost_by_the_total's_error": -0.13}, "some_steps": {"columns": ["fs", "the projectile's depth, Å", "its kinetic energy, eV", "its nearest atom, Å", "the slab's kinetic energy, eV", "the potential energy, eV"], "rows": [[1.3, -3.89, 15.0, "Ge 3.89", 0.0, 0.0], [8.9, -3.24, 14.88, "Ge 3.24", 0.0, 0.12], [16.7, -2.59, 14.12, "Ge 2.60", 0.01, 0.89], [24.8, -1.95, 10.81, "Ge 1.98", 0.17, 4.03], [33.0, -1.48, 2.61, "Ge 1.64", 3.06, 9.46], [46.9, -1.47, 0.58, "Ge 2.30", 11.77, 2.7], [76.1, -2.04, 0.97, "Ge 3.81", 11.29, 2.81], [117.1, null, null, null, 6.71, 7.4], [537.1, null, null, null, 2.5, 7.76]]}}, "the_hardest_collision": {"about": "The step with the greatest force on the projectile, before anything had left. Its potential energy counts from the slab at rest and the projectile far away, and is a single point in each method on r²SCAN's structures. ", "fs": 33.0, "depth_Å": -1.48, "nearest_atom": "Ge", "distance_Å": 1.64, "r²SCAN_force_eV_per_Å": 29.4, "the_projectile's_kinetic_energy_eV": 2.61, "potential_energy_eV": {"r²SCAN": 9.46, "r²SCAN+rVV10": 9.3, "PBEsol": 8.87, "RPBE": 9.88}, "the_methods'_spread": "1.01 eV, which is 7% of the impact's energy"}, "afterwards": {"about": "The slab was relaxed in r²SCAN to forces of 0.05 eV/Å, which can leave a few tenths of an eV of strain. The lasting energy is that of this slab, and of each atom or group that was taken out, relaxed and at rest, over the untouched slab's and the free projectile's. The other methods' are single points on r²SCAN's structures. One k-point couples the damage to its periodic images, so each method's value includes +1.11 eV, by which a shifted 2×2 mesh changes r²SCAN's on the same structures.", "lasting_energy_eV (negative is downhill)": {"r²SCAN": 5.32, "r²SCAN+rVV10": 5.23, "PBEsol": 4.29, "RPBE": 4.75}, "methods_on_its_sign": "they agree", "starting_places_with_no_like_atom_within_1_Å": "1 Ge", "net_moment_before_and_after_μB": [0.0, 2.0], "the_furthest_moves_of_over_1_Å": ["Ge from -0.09 -0.03 0.00 to 0.87 -1.07 -4.31", "Ge from 0.85 -0.98 -4.60 to 0.84 -0.97 -6.93"]}, "starting_structure": {"about": "36 atoms at and beneath the first contact, relaxed in r²SCAN. All places are in Cartesian Å, with x and y from the aim, and z from the host's top. The line of flight crosses x = y = 0 at z = 0.00.", "cell": [[11.313, 11.313, 0.0], [-11.313, 11.313, 0.0], [0.0, 0.0, 23.7]], "r²SCAN_gap_on_these_k-points_eV": 0.29, "atoms": ["Ge -0.09 -0.03 0.00", "Ge 4.69 0.86 0.00", "Ge -0.97 -4.80 -0.01", "Ge -0.97 6.51 -0.01", "Ge -6.62 0.86 0.00", "Ge 2.99 2.54 -0.83", "Ge -4.05 3.94 -0.83", "Ge 1.61 -1.72 -0.83", "Ge -2.67 -3.12 -0.84", "Ge 0.85 1.67 -1.61", "Ge -1.91 4.81 -1.61", "Ge -1.91 -6.51 -1.61", "Ge -1.80 -0.98 -1.61", "Ge 3.74 -0.85 -1.61", "Ge 0.74 -3.85 -1.62", "Ge -4.92 1.81 -1.62", "Ge 3.86 4.68 -1.61", "Ge -4.81 -3.99 -1.61", "Ge 6.39 1.81 -1.62", "Ge -0.53 3.24 -2.95", "Ge -3.36 0.41 -2.95", "Ge 5.12 -2.42 -2.95", "Ge 2.30 -5.25 -2.95", "Ge 2.29 0.41 -3.21", "Ge -3.37 -5.26 -3.21", "Ge -0.54 -2.42 -3.21", "Ge 5.12 3.23 -3.21", "Ge -1.97 1.85 -4.41", "Ge 0.91 4.63 -4.41", "Ge -4.75 -1.03 -4.41", "Ge 3.68 -3.81 -4.41", "Ge 0.85 -0.98 -4.60", "Ge 3.73 1.80 -4.59", "Ge -1.93 -3.86 -4.59", "Ge -0.58 0.45 -5.92", "Ge 2.30 -2.43 -5.92"]}, "run_times": ["r²SCAN relaxation in VASP (144 atoms): 1,905 s on 32 vCPUs (AMD EPYC).", "single points of a free atom or molecule in VASP, in several spin states (r²SCAN) (1 atoms): 32 s on 16 vCPUs (AMD EPYC).", "a leg of a r²SCAN trajectory in VASP, 8 runs (145 atoms): 5,443 to 8,951 s each on 32 vCPUs (AMD EPYC, Intel Xeon).", "r²SCAN relaxation in VASP, after an impact, 3 runs (144 atoms): 5,486 to 14,940 s each on 32 vCPUs (Intel Xeon).", "single points in VASP (r²SCAN, r²SCAN+rVV10, PBEsol, RPBE), 3 runs (144 to 145 atoms): 796 to 2,617 s each on 32 vCPUs (AMD EPYC, Intel Xeon).", "single points of a free atom or molecule in VASP, in several spin states (r²SCAN, r²SCAN+rVV10, PBEsol, RPBE) (1 atoms): 54 s on 16 vCPUs (AMD EPYC).", "single point in VASP (r²SCAN), 2 runs (144 atoms): 1,390 to 4,590 s each on 32 vCPUs (AMD EPYC).", "r²SCAN single point in VASP, with Bader's charges by critic2 (144 atoms): 374 s on 32 vCPUs (Intel Xeon)."]}